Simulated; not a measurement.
{"title": "Electromigration barriers: the Al antisite with a vacancy in RuAl", "crystal": {"formula": "RuAl", "structure": "CsCl type", "space group": "Pm-3m (221)", "r²SCAN conventional cell's edges in Å, and its angles": [2.983, 2.983, 2.983, 90.0, 90.0, 90.0]}, "method": "Plane-wave PAW DFT in our DFT code, in a periodic cell of 108 sites, at the perfect crystal's lattice at 0 K, with no spin–orbit coupling or zero-point energy. The learned potential PET-MAD proposed the starting structures, and gives none of the values. Structures and vibrations are r²SCAN's, without spin, with 0.25 eV of Gaussian smearing and k-points about 0.25 Å⁻¹ apart. Energies are single points on an interpolated mesh that is three times as fine, extrapolated from 0.15 eV of smearing to none, each with a search for lower electronic and magnetic states at 0.35 Å⁻¹. PBEsol and RPBE take those structures, scaled to their own volumes of the crystal. The smooth cutoff's middle is 450 eV in r²SCAN and 360 eV in the others. Each energy is corrected to zero pressure, by r²SCAN's stress and bulk modulus. The vibrations of form 2, form 3 and the saddle of hop 5 were run separately, in 14 minutes on an H100, and aren't among its listed runs.", "lab_check": "This method missed its lab check. The main method differed from the measured values of 12 energies of vacancies' formation and migration by 12% on average; 5 elements' activation energies of self-diffusion by 3% on average; 5 elements' diffusion coefficients at high temperatures by a factor of 6.9 on average (all too low); 7 tracers' activation energies in compounds by 27% on average (5 too high); and 4 tracers' diffusion coefficients in compounds by a factor of 110 on average (all too low). Those are in Al, Co, Cu, Mo, MoSi2, Ni2Si, Ni3Al, NiAl, TiAl and W, and we found no firm value for Ru, Rh or Ir. Only the compounds' tracers were outside our limits. Compounds were taken as exactly stoichiometric, though a slight excess of one element can move their energies by more than these misses.", "our_tests": "In r²SCAN, in five or six crystals of high symmetry, cells of over twice the size moved 24 single defects' formation energies by 2% on average (0.13 eV at most), and 10 vacancies' barriers by 2% (0.08 eV). One of those cells' 9 searches for an interstitial missed its lowest form, by 0.2 eV. Denser k-points moved such energies by under 1% on average, and prefactors by up to threefold. A second search, on another potential, repeated 20 of 20 defects' barriers, and VASP's single points differed on 13 by under 1% on average (0.04 eV at most). A search can still miss a lower form or route. ", "about": "As this defect travels it carries 1 Al atom with it and 2 Ru atoms the other way. A migration barrier is the highest saddle of the lowest route found on which the defect advances without end, over the lowest form that has the same atoms, which needn't lie on that route. How much it carries depends on its number too, so the activation energy adds its formation energy, with atoms taken from or given to the bulk. That is an effective energy at 300 °C, with the chemical potentials that the bulk's single defects set at the exact composition. Rates are from classical harmonic transition-state theory, with the forms in equilibrium with each other, and are poor for barriers under about 0.15 eV. All methods use r²SCAN's vibrations of all the free atoms, in which any mode under 1.0 THz counts as that, but for a saddle's unstable one. Diffusion is that of a walk on the listed hops. A hop with no prefactor of its own takes that of r²SCAN's limiting one, and a form with no vibrations of its own takes the entropy of r²SCAN's lowest. The walk's count of parallel paths can be threefold off. The temperatures stand for a working chip, an accelerated test and the hottest step in making its wiring, at zero pressure. The current's force isn't calculated here. Lengths are in Å, volumes in Å³, charges in e and moments in μB. Bader charges are rough, and are left out where the program found their basins unstable.", "search": {"about": "The potential tried hops of near atoms of either element into an empty site, and of two in a chain where one alone fell back. The defect had to stay within about 5 Å across, with at most three further misplaced atoms or empty sites. It sought no saddle over 7 eV. r²SCAN screened the likely hops by single points, and refined the lowest routes by climbing-image elastic bands.", "on the potential": {"forms": 64, "elastic bands": 82}, "in r²SCAN": {"single points": 11, "relaxations": 4, "elastic bands": 5}}, "effective formation energy of its lowest form, eV": {"r²SCAN": 2.3, "PBEsol": 2.57, "RPBE": 2.3, "spread": "0.27 eV, or 11% of their mean size"}, "binding energy of form 1 against its parts far apart (Ru vacancy and Al on Ru's site), in eV, positive if bound": {"r²SCAN": 0.2, "PBEsol": 0.16, "RPBE": 0.16}, "supercell": [[8.9491, 8.9491, 0.0], [8.9491, 0.0, 8.9491], [8.9491, -8.9491, 0.0]], "perfect crystal, in r²SCAN": {"Al": {"mean Bader charge": 2.12, "mean Bader volume": 4.7}, "Ru": {"mean Bader charge": -2.12, "mean Bader volume": 21.8}}, "forms, with energies over each method's lowest": [{"form": 1, "energy, eV": {"r²SCAN": 0.0, "PBEsol": 0.0, "RPBE": 0.0}, "in r²SCAN": {"parts": [{"part": "Ru vacancy", "neighbours": {"Al": "8 at 2.61, 1 at 3.14", "Ru": "4 at 2.96, 1 at 2.99"}, "neighbours in the perfect cell": {"Al": "8 at 2.58", "Ru": "6 at 2.98"}, "neighbours' mean Bader charges": {"Al": 1.89, "Ru": -2.35}}, {"part": "Al on Ru's site", "neighbours": {"Al": "4 at 2.67, 4 at 2.80", "Ru": "1 at 2.72, 4 at 2.83"}, "Bader charge": 0.94, "Bader volume": 10.9}], "the parts' distances from each other, from an antisite's lattice site": [2.98], "structure": {"elements, in order": "Al55Ru52", "positions": [[10.5153, -7.3914, 1.5589], [4.4936, -1.5027, 1.5032], [4.4934, 1.5029, 1.5032], [13.4248, -7.4595, 4.4696], [13.4248, -4.4802, 1.4892], [7.4657, -4.489, 1.4794], [7.4666, -1.4944, 1.4944], [7.4651, -1.4796, 4.4888], [7.4665, 1.4946, 1.4946], [7.4652, 1.4795, 4.489], [16.2974, -7.3625, 7.3624], [7.4654, 4.4888, 1.4791], [16.426, -4.4746, 4.4746], [16.2976, -1.5861, 1.5864], [10.4306, -4.4987, 1.4833], [10.4415, -4.4745, 4.4747], [10.438, -1.4838, 1.4839], [10.4303, -1.4837, 4.4984], [10.5153, -1.5578, 7.3908], [10.4381, 1.4839, 1.484], [10.4305, 1.4833, 4.4981], [10.5153, 1.5573, 7.3905], [10.4302, 4.4985, 1.4832], [10.4413, 4.4746, 4.4744], [19.3795, -4.4987, 7.4657], [10.5154, 7.3914, 1.5583], [19.3798, -1.4839, 4.4508], [13.3981, -4.4744, 4.4746], [13.4248, -4.4691, 7.46], [13.4215, -1.4857, 1.4859], [13.4254, -1.4899, 4.4791], [13.4424, -1.5032, 7.4465], [13.4213, 1.4858, 1.4858], [13.4249, 1.4894, 4.4794], [13.4425, 1.5028, 7.445], [13.4248, 4.4798, 1.4895], [13.3981, 4.4746, 4.4744], [13.4247, 4.4693, 7.4595], [13.4248, 7.4595, 4.4694], [22.3705, -1.4858, 7.4635], [16.4149, -4.4891, 7.4702], [16.4142, -1.48, 4.4602], [16.416, -1.4946, 7.4546], [16.298, 1.5864, 1.5866], [16.4144, 1.4797, 4.4603], [16.4157, 1.4945, 7.4542], [16.4258, 4.4748, 4.4744], [16.4143, 4.4892, 7.4699], [16.2973, 7.3628, 7.3626], [19.3871, -1.4841, 7.4652], [19.38, 1.484, 4.4511], [19.3872, 1.484, 7.4651], [19.3795, 4.4986, 7.4657], [22.3706, 1.4857, 7.4638], [-0.1605, 0.0002, -0.0005], [2.9977, -2.9598, 0.0003], [2.9977, 0.0, 2.9609], [2.9978, 2.96, -0.0003], [5.9552, -5.9591, 0.0003], [5.9661, -2.9688, 0.0002], [5.9813, -2.9888, 2.9888], [5.9708, 0.0002, -0.0003], [5.9661, 0.0001, 2.9693], [5.955, 0.0001, 5.9594], [5.9662, 2.9688, -0.0002], [5.9814, 2.9889, 2.9891], [5.9549, 5.9592, 0.0002], [8.9583, -6.1236, 0.0001], [8.9471, -5.9601, 2.9893], [8.9527, -2.9984, 0.0], [8.9537, -2.978, 2.978], [8.9467, -2.9889, 5.9601], [8.9463, 0.0002, -0.0001], [8.9523, 0.0, 2.9984], [8.9572, 0.0, 6.122], [8.9524, 2.9984, -0.0002], [8.9534, 2.978, 2.978], [8.9471, 2.9889, 5.96], [8.9575, 6.1231, -0.0003], [8.9469, 5.9601, 2.9889], [11.9513, -5.9547, 2.9944], [11.9204, -5.9742, 5.9747], [11.9227, -2.9867, 0.0001], [11.9204, -2.9748, 2.9746], [11.9514, -2.9942, 5.9549], [11.9288, -0.0001, 0.0], [11.9227, -0.0002, 2.9865], [11.9472, -0.0007, 5.9875], [11.9225, 2.9866, 0.0001], [11.9203, 2.975, 2.9746], [11.9511, 2.994, 5.9546], [11.9512, 5.9548, 2.9942], [11.9202, 5.9744, 5.9743], [14.8828, -5.9338, 5.9343], [14.883, -3.0154, 3.0148], [14.9307, -2.9889, 5.9603], [15.014, 0.0001, 0.0001], [14.9046, 0.0002, 2.9897], [14.9155, -0.0002, 5.9798], [14.8828, 3.0151, 3.015], [14.9307, 2.989, 5.9597], [14.8826, 5.934, 5.9342], [17.9026, -2.9782, 5.9711], [17.9067, 0.0, 2.8279], [17.9017, 0.0, 5.9503], [17.9025, 2.9782, 5.9711], [20.8717, -0.0001, 5.9628]]}}}, {"form": 2, "energy, eV": {"r²SCAN": 0.15, "PBEsol": 0.07, "RPBE": 0.09}, "in r²SCAN": {"parts": ["Ru vacancy", "Al on Ru's site"], "the parts' distances from each other, from an antisite's lattice site": [5.17], "its vibrations' entropy over form 1's, with thermal expansion, in k": 1.1, "its share of these defects at 300 °C": 0.15}}, {"form": 3, "energy, eV": {"r²SCAN": 0.16, "PBEsol": 0.12, "RPBE": 0.13}, "in r²SCAN": {"parts": ["Ru vacancy", "Al on Ru's site"], "the parts' distances from each other, from an antisite's lattice site": [4.22], "its vibrations' entropy over form 1's, with thermal expansion, in k": 0.8, "its share of these defects at 300 °C": 0.12}}, {"form": 4, "energy, eV": {"r²SCAN": 1.74, "PBEsol": 1.77, "RPBE": 1.64}, "in r²SCAN": {"parts": ["Al vacancy", "Al on Ru's site", "Al on Ru's site"], "the parts' distances from each other, from an antisite's lattice site": [2.58, 2.58, 4.22]}}], "hops, with energies likewise": [{"hop": 1, "from form": 2, "to form": 2, "moves": ["Al goes 2.31 Å along about ⟨-111⟩, from Al's site to Ru's site", "Al goes 2.31 Å along about ⟨-111⟩, from Ru's site to Al's site"], "saddle, eV": {"r²SCAN": 1.53, "PBEsol": 1.26, "RPBE": 1.2}}, {"hop": 2, "from form": 3, "to form": 4, "moves": ["Al goes 2.35 Å along about ⟨1-11⟩, from Al's site to Ru's site"], "saddle, eV": {"r²SCAN": 1.93, "PBEsol": 1.81, "RPBE": 1.71}}, {"hop": 3, "from form": 3, "to form": 1, "moves": ["Ru goes 2.94 Å along about ⟨010⟩, from Ru's site to Ru's site"], "saddle, eV": {"r²SCAN": 2.36, "PBEsol": 2.44, "RPBE": 2.2}, "r²SCAN Vineyard prefactor from form 1, THz": 2.4}, {"hop": 4, "from form": 1, "to form": 1, "moves": ["Al goes 3.3 Å along about ⟨100⟩, from Ru's site to Ru's site"], "saddle, eV": {"r²SCAN": 2.49, "PBEsol": 2.45, "RPBE": 2.29}}, {"hop": 5, "from form": 3, "to form": 2, "moves": ["Ru goes 3.01 Å along about ⟨001⟩, from Ru's site to Ru's site"], "saddle, eV": {"r²SCAN": 2.46, "PBEsol": 2.54, "RPBE": 2.3}, "r²SCAN Vineyard prefactor from form 1, THz": 4.6}], "directions": {"in any direction": {"the hops in one period of r²SCAN's route, each in some orientation and sense": [3, 3, 3, 3, 2, 2], "limiting hop": {"r²SCAN": 3, "PBEsol": 3, "RPBE": 3}, "migration barrier, eV": {"r²SCAN": 2.36, "PBEsol": 2.44, "RPBE": 2.2, "spread": "0.24 eV, or 10% of their mean size"}, "activation energy, with its formation, eV": {"r²SCAN": 4.66, "PBEsol": 5.01, "RPBE": 4.5, "spread": "0.51 eV, or 11% of their mean size"}, "r²SCAN migration volume": 3.1, "rates": {"r²SCAN unstable mode, i THz": 3.3, "r²SCAN Vineyard prefactor from form 1, in the fixed cell, THz": 2.4, "prefactor with thermal expansion, as used, THz": 8.6, "log10 of the passages over one such saddle each way, per second, over the number of defects in the lowest form": {"100 °C": {"r²SCAN": -19.0, "PBEsol": -20.0, "RPBE": -16.8, "spread": 3.2}, "300 °C": {"r²SCAN": -7.8, "PBEsol": -8.5, "RPBE": -6.4, "spread": 2.1}, "400 °C": {"r²SCAN": -4.8, "PBEsol": -5.3, "RPBE": -3.5, "spread": 1.8}}}, "log10 of the defect's own diffusion coefficient at 300 °C, in cm²/s": {"r²SCAN": -23.4, "PBEsol": -24.3, "RPBE": -22.2}, "limiting saddle, in r²SCAN": {"moving atoms": [{"element": "Ru", "off the straight line": 0.09, "neighbours": {"Al": "4 at 2.38"}, "Bader charge": -1.64, "Bader volume": 24.5}], "structure": {"elements, in order": "Al55Ru52", "positions": [[10.5302, -7.4323, 1.5529], [4.6797, -1.4949, 1.694], [4.4713, 1.4441, 1.4837], [13.394, -7.4565, 4.4784], [13.4214, -4.4643, 1.4824], [7.4656, -4.4992, 1.4664], [7.4789, -1.4871, 1.5069], [7.4667, -1.4896, 4.4848], [7.4674, 1.4954, 1.4642], [7.4649, 1.5355, 4.4891], [16.291, -7.3584, 7.3825], [7.4558, 4.4768, 1.47], [16.4231, -4.5211, 4.4671], [16.3186, -1.5787, 1.5981], [10.4339, -4.4893, 1.4758], [10.4579, -4.4827, 4.4774], [10.435, -1.4928, 1.482], [10.4185, -1.4839, 4.4726], [10.3234, -1.5394, 7.229], [10.4358, 1.4758, 1.4852], [10.4602, 1.4925, 4.4857], [10.5302, 1.5167, 7.3961], [10.4481, 4.5345, 1.4702], [10.458, 4.4664, 4.4717], [19.383, -4.4893, 7.4733], [10.3234, 7.4097, 1.72], [19.3676, -1.4839, 4.4765], [13.3842, -4.4777, 4.4765], [13.4103, -4.4246, 7.478], [13.4255, -1.4913, 1.4864], [13.4385, -1.4886, 4.4659], [13.6288, -1.4949, 7.255], [13.4276, 1.4725, 1.4895], [13.394, 1.4927, 4.4707], [13.4204, 1.444, 7.4654], [13.4102, 4.5245, 1.471], [13.3842, 4.4714, 4.4726], [13.4214, 4.4848, 7.4667], [13.4385, 7.4605, 4.4831], [22.3746, -1.4912, 7.4628], [16.4147, -4.4992, 7.4826], [16.4158, -1.4896, 4.4642], [16.428, -1.4871, 7.4422], [16.291, 1.5907, 1.5666], [16.4139, 1.5355, 4.46], [16.4165, 1.4954, 7.4849], [16.423, 4.428, 4.4819], [16.4049, 4.4768, 7.479], [16.3187, 7.3704, 7.351], [19.3841, -1.4928, 7.4671], [19.4093, 1.4925, 4.4633], [19.3849, 1.4758, 7.4638], [19.3971, 4.5345, 7.4788], [22.3767, 1.4725, 7.4595], [-0.1028, -0.0079, 0.0], [3.0161, -1.4509, 0.0], [2.9913, -0.0366, 2.9455], [2.9982, 2.9701, 0.0], [5.9246, -5.9439, 0.0], [5.9472, -2.9414, 0.0], [6.0171, -3.0315, 3.0208], [5.936, -0.042, 0.0], [6.0136, 0.0502, 3.0235], [5.9583, 0.0053, 5.958], [5.9429, 2.961, 0.0], [5.9588, 2.9763, 2.9706], [5.9716, 5.9693, 0.0], [8.9726, -6.1484, 0.0], [8.9618, -5.9651, 2.9781], [8.9361, -3.0036, 0.0], [8.9522, -2.992, 2.9778], [8.9182, -3.0255, 5.9319], [8.9461, -0.0038, 0.0], [8.9503, 0.0103, 2.9953], [8.9087, 0.0474, 6.0375], [8.9779, 3.023, 0.0], [8.9641, 2.9784, 2.9643], [8.9618, 2.984, 5.9709], [8.9793, 6.1225, 0.0], [8.9182, 5.9236, 3.0172], [11.9536, -5.9604, 2.9756], [11.9236, -5.9534, 6.0081], [11.9234, -2.9808, 0.0], [11.9212, -2.9756, 2.9865], [11.9483, -2.9596, 5.9867], [11.9349, -0.0051, 0.0], [11.9238, -0.0082, 2.9898], [11.9404, -0.0366, 6.0035], [11.9273, 2.9827, 0.0], [11.9236, 2.9957, 2.9409], [11.9536, 2.9887, 5.9735], [11.9483, 5.9895, 2.9624], [11.9212, 5.9736, 5.9626], [14.8701, -5.9313, 5.9459], [14.8858, -3.0218, 3.0116], [14.9662, -3.0315, 5.9282], [15.0238, -0.0121, 0.0], [14.9074, 0.0053, 2.991], [14.9627, 0.0502, 5.9255], [14.8701, 3.0178, 3.0031], [14.9079, 2.9763, 5.9784], [14.8857, 5.9273, 5.9375], [17.9014, -2.992, 5.9713], [17.8578, 0.0474, 2.9116], [17.8994, 0.0103, 5.9537], [17.9131, 2.9784, 5.9847], [20.8729, -0.0082, 5.9593]]}}}}, "for reference, copper's vacancy, calculated alike": {"migration barrier, eV": {"r²SCAN": 0.81, "PBEsol": 0.82, "RPBE": 0.69}, "activation energy, with its formation, eV": {"r²SCAN": 1.96, "PBEsol": 2.07, "RPBE": 1.68}}, "doubts": ["Some of these results are doubtful; see the notes after them."], "notes_on_the_results": {"doubts": ["Among the single defects, which set the chemical potentials: The search found other magnetic states, lower by up to 0.48 eV in r²SCAN, 0.15 eV in PBEsol and 0.24 eV in RPBE. Their energies are used, but their structures weren't relaxed again. r²SCAN tends to overstate metals' magnetism."]}, "run_times": ["r²SCAN relaxation of the crystal, and its stresses in each functional, in our DFT code (2 atoms): 25 s on 16 vCPUs (AMD EPYC).", "r²SCAN relaxation in our DFT code (108 atoms): 8 s on 16 vCPUs (AMD EPYC).", "r²SCAN single point, with a search for lower electronic states, in our DFT code, 10 runs (107 to 108 atoms): 26 to 45 s each on one H200.", "PBEsol single point, with a search for lower electronic states, in our DFT code, 10 runs (107 to 108 atoms): 12 to 19 s each on one H200.", "RPBE single point, with a search for lower electronic states, in our DFT code, 10 runs (107 to 108 atoms): 12 to 20 s each on one H200.", "r²SCAN vibrations in our DFT code, 4 runs (107 to 108 atoms): 10 to 267 s each on one H200.", "search for forms and paths on a learned potential (107 atoms): 696 s on 16 vCPUs (AMD EPYC).", "r²SCAN single points on proposed structures in our DFT code, 2 runs (107 atoms): 97 to 112 s each on 16 vCPUs (AMD EPYC).", "r²SCAN relaxation in our DFT code, 4 runs (107 atoms): 9 to 13 s each on one H200.", "r²SCAN climbing-image elastic band in our DFT code, 5 runs (107 atoms): 19 to 27 s each on one H200."]}